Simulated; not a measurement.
{"formula": "RaRh2O6", "space_group": "P-31m", "property": "effective masses", "method": {"name": "r²SCAN without spin–orbit coupling or phonons, as the bare bands' conductivity masses, averaged over each edge's carriers at 300 K", "program": "The DFT code and BoltzTraP2 26.3.1", "known_error": "Our tests don't cover masses that fail their checks, or that are from a gap under 0.1 eV."}, "notes": ["Carrier masses, by BoltzTraP2 on the DFT code's bands in r²SCAN without spin–orbit coupling, whose gap is 0.06 eV. They are averaged over the carriers in all of a band edge's valleys at 300 K, with one relaxation time. The figures in these notes are only a guide, and aren't given as values.", "The remaining notes are on the crystal's structure and ground state.", "Nearly all the compounds of Ra from which the hull is built are copies of like elements' compounds, so a missing competing phase is likelier than usual.", "The magnetic orders were compared without spin–orbit coupling, which is strong on Rh, and can change which is lowest.", "r²SCAN can choose the wrong magnetic order, or give one to a crystal that really has none."], "caution": "Some of these results are doubtful; see the notes after them.", "values": {"electron_mass_mₑ": null, "hole_mass_mₑ": null}, "structure": {"cell": {"a": 5.245, "c": 5.758}, "sites": [["Ra", "1a", 0, 0, 0], ["Rh", "2d", "1/3", "2/3", 0.5], ["O", "6k", 0.3988, 0, 0.3105]], "relaxed_in": "r²SCAN", "starting_structure": "a guess, made by putting other elements into another crystal's structure, with its cell estimated from like compounds, by learned potentials and a fit to DFT's volumes"}, "ground_state": {"method": "r²SCAN", "program": "dft", "energy_above_hull_meV_per_atom": 36, "magnetic_order": "antiferromagnetic"}, "notes_on_the_results": {"notes": ["Electrons: 0.64 mₑ in the ab plane and 2.51 along c, with a harmonic mean of 0.85. Their density-of-states mass, with all bands and valleys, is 1.56 mₑ. Two bands of one spin meet at the edge, to within 5 meV.", "Holes: 7.59 mₑ in the ab plane and 2.47 along c, with a harmonic mean of 4.49. Their density-of-states mass, with all bands and valleys, is 6.16 mₑ. At the edge's own wavevector, the next band of its spin lies 0.31 eV lower. Among the states within 0.1 eV of the edge, that vertical distance falls to zero.", "The magnetic cell is twice as large as the crystal's primitive cell. That folds the bands, so the next band can be the same one, brought from another wavevector.", "With a gap under 0.1 eV the masses are unsure, since a slight error in the levels could close it, or change a light mass greatly.", "The remaining notes are on the crystal's structure and ground state.", "Without a U, the gap in r²SCAN of a compound with moments on an open d shell can be several times too narrow."]}, "run_times": {"this_property": ["r²SCAN single point with band energies, 6 runs (18 atoms, 500 k-points, spin-polarised): from 26 s (bands at 17 k-points) to 1.9 min (bands at 320 k-points) on 16 vCPUs (Intel Xeon), summing to 7.3 min.", "BoltzTraP2, band interpolation and Boltzmann transport (18 atoms, 16 bands, 376 irreducible k-points): 60 s on 4 vCPUs (AMD EPYC).", "Together these used 2.0 vCPU-hours."]}}